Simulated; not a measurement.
{"formula": "Fr6Be8O11", "space_group": "P-1", "property": "orbital make-up of the electronic states", "method": {"name": "r²SCAN, with Löwdin's projections of the states", "program": "our DFT code", "known_error": "In our tests on 61 crystals, our DFT code and VASP agreed within 0.05 eV on a centre and 1 point on a share nine times in ten, but another choice of orbitals often changes a share by 10 to 60% of itself, and typically moves a centre by 0.1 eV, or by 0.3 for an early metal's d and 0.7 for a metal's p."}, "notes": ["Our DFT code projects the states on free atoms' orbitals, made orthogonal by Löwdin's method, and our own script averages over energy, so counts and shares are approximate.", "A shell's centre is the mean energy of the middle 80% of its filled states, over all its element's atoms, and its marks are the means around their 10% and 90% points. Its count includes its share of the bonds, so a formally empty shell has one too.", "What a shell has below the lowest energy that is counted, as in the 2s bands of N, O and F, is left out, so its count can be short.", "Energies are from the valence-band top, and states are counted down to −12 eV. A shell may have gaps between its marks, so its centre is a mean and needn't be a level. Weight in a distant band can pull a mark far out, and the centre too.", "The shares of the highest filled and the lowest empty state are means over any states that are degenerate with them. Those within 0.3 eV can differ, since a flatter band nearby can outweigh that state.", "The values leave out spin–orbit coupling.", "The remaining notes are on the crystal's structure and ground state.", "Nearly all the compounds of Fr from which the hull is built are copies of like elements' compounds, so a missing competing phase is likelier than usual.", "The gap in r²SCAN is typically 20 to 30% too narrow, by our tests."], "caution": "Some of these results are doubtful; see the notes after them.", "values": {"filled_shells": {"O 2p": {"electrons_per_atom": 5.1, "centre_eV": -2.0, "lower_mark_eV": -4.3, "upper_mark_eV": -0.4}}, "shares_within_0.3_eV_of_the_valence_band_top_percent": {"O 2p": 93, "the rest": 7}, "shares_within_0.3_eV_of_the_conduction_band_bottom_percent": {"O 2p": 3, "the rest": 97}, "shares_of_the_highest_filled_state_percent": {"O 2p": 94, "the rest": 6}, "shares_of_the_lowest_empty_state_percent": {"O 2p": 1, "the rest": 99}}, "structure": {"cell": {"a": 6.602, "b": 7.252, "c": 9.524, "alpha": 99.24, "beta": 104.83, "gamma": 93.15}, "sites": [["Fr", "2i", 0.0341, 0.7549, 0.4022], ["Fr", "2i", 0.2482, 0.3764, 0.0247], ["Fr", "2i", 0.2544, 0.8224, 0.8052], ["Be", "2i", 0.1734, 0.9706, 0.1415], ["Be", "2i", 0.4144, 0.1091, 0.4284], ["Be", "2i", 0.4892, 0.7871, 0.2666], ["Be", "2i", 0.4705, 0.4716, 0.5931], ["O", "1a", 0, 0, 0], ["O", "2i", 0.1963, 0.0828, 0.2981], ["O", "2i", 0.3245, 0.8141, 0.1259], ["O", "2i", 0.4172, 0.054, 0.5982], ["O", "2i", 0.4306, 0.4134, 0.7286], ["O", "2i", 0.4789, 0.6634, 0.5388]], "relaxed_in": "r²SCAN", "starting_structure": "a guess, made by putting other elements into another crystal's structure, with its cell estimated from like compounds, by learned potentials and a fit to DFT's volumes"}, "ground_state": {"method": "r²SCAN", "program": "our DFT code", "energy_above_hull_meV_per_atom": 34, "magnetic_order": "none"}, "notes_on_the_results": {"notes": ["The rest of the states lies in shells that aren't named, such as most elements' outer s, or in no orbital, as between the atoms. At the conduction-band bottom it is so large that the named shells are a poor description. Most metals' empty p shells aren't projected on, so their neighbours' counts and shares take in part of that weight."]}, "run_times": {"this_property": ["Our DFT code, r²SCAN single point with density of states (25 atoms, 48 k-points, 432-point k-mesh for the density of states): 2.7 min on 16 vCPUs (Intel Xeon)."]}}